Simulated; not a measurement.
{"material": "Fm-3m LaSb(100) on P-4m2 HgCdTe₂(001) [zincblende (100)]", "family": "metals on semiconductors and insulators", "design": {"substrate": "HgCdTe2", "film": "LaSb", "fit": 1}, "method": "One abrupt interface between two stoichiometric slabs in vacuum, at 0 K, with the film strained to the substrate. Indices are on the axes of each space group's standard setting. Each crystal was relaxed beforehand in r²SCAN+rVV10 in VASP. The learned potential PET-MAD ranked its faces and endings, and with D3 chose the arrangement, and but for magnetic metals and some other magnets set the film's thinning and inner displacements and each slab's far face, which DFT holds as they are. r²SCAN+rVV10 in our DFT code (PAW, 480 eV, dipole correction) relaxed up to 6 Å on each side of the interface, and the same atoms of each slab alone, for up to three pairs of endings. The values are those of the pair with the highest work of separation less the cost of its two cuts, which is the potential's less what the bare slabs gain in DFT. Band edges are those of the unstrained bulk crystals in HSE06, plus any spin–orbit shift from r²SCAN in VASP, lined up by the atoms' potentials in each slab's middle, and followed to the interface along any field there.", "check_against_measurements": {"summary": "The barriers were compared with published measurements on 249 pairs, whatever face was measured and with a pair's two barriers related by its measured gap, and were 0.45 eV off for electrons and 0.53 for holes (root mean square), with the largest misses on wide gaps. Their differences between two substrates under one metal beat predicting none, though for electrons only narrowly without the gaps of over 5 eV, but those between two metals on one substrate didn't: they were 0.44 eV off against 0.38, though 70% of those measured at 0.2 eV or more had the right sign. The works were compared with those of 62 pairs, mostly from liquid drops on ceramics or glass and then raised by 28% (the median by which the solid metals' calculated surface energies exceed their liquids' measured surface tensions), and were 0.76 J/m² too high on average, most of all on nitrides, SiC and diamond, and their differences were worse than predicting none (1.04 against 0.54 J/m²). The dipole is unchecked. Where two metals' barriers were calculated to differ by 0.65 eV or more, the measured difference was typically a third of that, so a ranking of metals is the calculation's, and may not hold in real contacts. The 25 electron barriers that were calculated at 0.6 eV or less, with 1.5 eV or more for holes, were 0.5 eV too low on average. About a fifth of the library was added after this comparison: most of its magnets, ordered alloys and semimetals, every crystal of over 24 atoms, and those with Pr, Nd or a noble gas. Eleven electron barriers with those metals, seven of them Cr's, were then 0.77 eV off, or 0.43 without Cr on BN, which was 2.2 eV too low. Three more were stopped unfinished.", "properties": {"electron barrier": {"bar": "missed, with an error in a change of substrate of 0.63 eV, against a bar of 0.40 and 1.31 for predicting no change", "least_change_taken_as_resolved": "0.65 eV"}, "hole barrier": {"bar": "missed, with an error in a change of substrate of 0.80 eV, against a bar of 0.40 and 1.71 for predicting no change", "least_change_taken_as_resolved": "0.8 eV"}}, "failed": {"a barrier's change between two metals on one substrate": "an error of 0.44 eV, against a bar of 0.40 and 0.38 for predicting no change", "work of separation": "an error in a change of 1.04 J/m², against a bar of 0.45 and 0.54 for predicting no change"}}, "warnings": ["Spin–orbit coupling may close or invert HgCdTe₂'s gap, which these edges don't allow for, so they may be out by a few tenths of an eV.", "Under this face, HgCdTe₂'s ordered cell has planes with unlike shares of Hg and Cd, where a random alloy's are alike. So its bare levels and the values belong to this ordering and ending, and needn't be the alloy's.", "HgCdTe₂ is a small ordered cell, which stands for a crystal whose mixed atoms are usually disordered. Its gap and band edges may differ from a random one's by a few tenths of an eV.", "Nothing tests how far the two crystals would react in time, or whether this interface could be grown. Other faces, endings or oxygen contents can give very different values."], "caution": "Some of these results are doubtful; see the notes after them.", "substrate": {"formula": "HgCdTe2", "space_group": "P-4m2", "lattice_lengths_A": [4.609, 4.609, 6.555], "face": "(001)", "cells_in_the_ending": 2, "outer_planes_before_relaxing": "Hg, Te₂ at 1.6 Å", "on_the_relaxed_bare_face": "each element's outermost atom lies at a depth of 0.0 Å for Hg, 0.1 Å for Te and 1.8 Å for Cd", "hse06_gap_eV": 0.43, "r2scan_rvv10_gap_without_spin_orbit_coupling_eV": 0.29, "spin_orbit_coupling_included": true, "bare_ionisation_energy_eV": 5.08, "bare_electron_affinity_eV": 4.64}, "film": {"formula": "LaSb", "space_group": "Fm-3m", "lattice_lengths_A": [6.539, 6.539, 6.539], "face": "(100)", "cells_in_the_ending": 1, "outer_planes_before_relaxing": "LaSb, LaSb at 3.3 Å", "on_the_relaxed_bare_face": "each element's outermost atom lies at a depth of 0.0 Å for Sb and 0.1 Å for La", "note": "The lattice lengths are the unstrained crystal's, and the bare levels the strained film's.", "bare_work_function_eV": 3.9}, "fit": "2 cells of LaSb(100) on 2 of HgCdTe₂(001), with [010] along [110], in 42.5 Å² and 48 atoms; the film is strained by −0.3% and −0.3% in the plane and +0.3% along its normal", "values": {"electron_barrier_eV": 0.01, "hole_barrier_eV": 0.42, "work_of_separation_J_per_m2": 0.76, "shortest_distance_across_A": 3.16, "interface_dipole_eV": -0.75}, "standard_errors": {"electron_barrier_eV": 0.2, "hole_barrier_eV": 0.2, "interface_dipole_eV": 0.2}, "definitions": {"electron_barrier_eV": "The substrate's conduction edge less the Fermi level.", "hole_barrier_eV": "The Fermi level less the substrate's valence edge.", "work_of_separation_J_per_m2": "The energy to part the interface into two relaxed slabs, with the film still strained.", "shortest_distance_across_A": "The shortest distance between an atom of the substrate and one of the film.", "interface_dipole_eV": "How far joining raises the film's levels against the substrate's, from where a common vacuum level puts them.", "standard_errors": "Rough allowances for tied endings, a field in a slab, charge in r²SCAN's bands or a semimetal's gap on the k-mesh. They aren't statistical, and leave out the method's own error."}, "search": ["the learned potential PET-MAD, with D3's dispersion, relaxed 32 placings, and has a work of separation of 0.75 J/m² for this one", "HgCdTe₂(001) is made neutral by a partly filled outer plane, and ends, before relaxing and in 2 cells of its face, in Hg, Te₂ at 1.6 Å", "LaSb ends, before relaxing and in one cell of its face, in LaSb, LaSb at 3.3 Å", "HgCdTe₂'s indices are on its ordered cell's axes, and its (001) is the (100) face of its parent zincblende"], "other_endings": [], "bonding": "shortest distance across 3.16 Å (Sb–Hg, the film's atom first); contacts within 1.17 times their covalent radii and 0.7 Å of both atoms' shortest: Sb–Hg 2.4 per nm² at 3.16 Å, La–Te 4.7 per nm² at 3.31 Å, La–Hg 4.7 per nm² at 3.33 Å", "structure": {"cell_A": [[4.609, 4.609, 0.0], [-4.609, 4.609, 0.0], [0.0, 0.0, 50.4]], "symbols": "Hg Te Te Cd Cd Te Te Hg Hg Te Te Cd Cd Te Te Hg Hg Te Te Cd Cd Te Te Hg Hg Te Te Cd Cd Te Te Hg La Sb La Sb La Sb La Sb La Sb La Sb La Sb La Sb", "substrate_atoms": 32, "positions_from_the_learned_potential_A": [[0.0, 0.0, 7.11], [0.0, 6.58, 7.22], [-0.0, 2.63, 7.23], [-2.3, 6.91, 8.92], [2.3, 6.9, 8.92], [2.32, 4.6, 10.55], [-2.32, 4.6, 10.55], [0.0, 0.0, 12.2], [0.0, 4.61, 12.2], [-0.0, 6.91, 13.84], [0.0, 2.3, 13.84], [-2.3, 6.91, 15.48], [2.3, 6.91, 15.48], [2.3, 4.61, 17.11], [-2.3, 4.61, 17.11], [0.0, 0.0, 18.75], [0.0, 4.61, 18.75], [-0.0, 6.91, 20.4], [0.0, 2.3, 20.4], [-2.3, 6.91, 22.03], [2.3, 6.91, 22.03], [2.3, 4.61, 23.66], [-2.3, 4.61, 23.66], [0.0, 0.0, 25.31], [0.0, 4.61, 25.31], [0.0, 6.9, 26.96], [-0.0, 2.32, 26.96], [-2.3, 6.91, 28.57], [2.3, 6.91, 28.58], [2.59, 4.61, 30.2], [-2.6, 4.61, 30.2], [-0.0, 4.59, 31.18], [0.01, 2.3, 43.13], [-2.3, 4.6, 43.29], [-2.29, 4.6, 40.0], [0.01, 2.29, 39.97], [0.01, 2.33, 36.71], [-2.33, 4.61, 36.75], [-2.37, 4.61, 33.46], [-0.0, 2.39, 33.46], [0.01, 6.91, 43.13], [2.31, 4.6, 43.29], [2.32, 4.6, 40.0], [0.01, 6.9, 39.97], [0.01, 6.89, 36.71], [2.33, 4.61, 36.75], [2.38, 4.61, 33.46], [0.0, 6.84, 33.46]], "relaxed_positions_A": [[0.0, 0.0, 7.11], [0.0, 6.58, 7.22], [-0.0, 2.63, 7.23], [-2.3, 6.91, 8.92], [2.3, 6.9, 8.92], [2.32, 4.6, 10.55], [-2.32, 4.6, 10.55], [0.0, 0.0, 12.2], [0.0, 4.61, 12.2], [0.0, 6.91, 13.84], [0.0, 2.3, 13.84], [-2.3, 6.91, 15.48], [2.3, 6.91, 15.48], [2.3, 4.61, 17.11], [-2.3, 4.61, 17.11], [0.0, 0.0, 18.75], [0.0, 4.61, 18.75], [0.0, 6.91, 20.4], [0.0, 2.3, 20.4], [-2.3, 6.91, 22.03], [2.3, 6.91, 22.03], [2.3, 4.61, 23.66], [-2.3, 4.61, 23.66], [0.0, 0.0, 25.31], [0.0, 4.61, 25.31], [0.0, 6.9, 26.95], [0.0, 2.32, 26.95], [-2.3, 6.91, 28.57], [2.3, 6.91, 28.58], [2.6, 4.61, 30.2], [-2.6, 4.61, 30.2], [0.0, 4.59, 31.16], [0.0, 2.31, 43.15], [-2.3, 4.61, 43.31], [-2.3, 4.61, 40.02], [0.0, 2.3, 39.99], [0.0, 2.33, 36.72], [-2.33, 4.61, 36.76], [-2.37, 4.61, 33.5], [0.0, 2.39, 33.43], [0.0, 6.92, 43.15], [2.31, 4.61, 43.31], [2.31, 4.61, 40.02], [0.0, 6.91, 39.99], [0.0, 6.89, 36.72], [2.34, 4.61, 36.76], [2.38, 4.61, 33.5], [0.0, 6.83, 33.43]], "largest_force_eV_per_A": 0.053}, "notes_on_the_results": {"known_limit": "Against measurements of liquid metals on crystals with a gap, this method's works of separation did worse than predicting no change. They are those of ideal, clean faces, and can be many times the measured ones, above all on diamond, SiC and nitrides. ", "warnings": ["HgCdTe₂'s bare levels, and so the dipole, are those of its partly filled plane, and may be far from a real surface's. So may the line-up, where the crystals hardly bond.", "The Fermi level has reached r²SCAN's own conduction band, whose carriers hold it back, so the barriers are less sure. The edges are read just behind the relaxed atoms.", "LaSb has few states at its Fermi level, which its faces, strain or doping can therefore move, and it's calculated without spin–orbit coupling. On this k-mesh its slab shows a gap of 0.10 eV, within which that level is unsure, and the standard errors allow half of it.", "Alone, the slab of HgCdTe₂ has rearranged, moving an atom of Hg by 1.5 Å. Its bare levels are that slab's, and the work is measured against it."]}, "run_times": ["structure search with the learned potential PET-MAD and D3 (48 atoms): 111 s on 16 vCPUs (AMD EPYC).", "r²SCAN+rVV10 potentials and edges of a bulk crystal in our DFT code (4 atoms): 4 s on 16 vCPUs (AMD EPYC).", "HSE06 band edges of a bulk crystal in our DFT code (4 atoms): 8 s on 16 vCPUs (AMD EPYC).", "r²SCAN+rVV10 relaxation of a slab in our DFT code, 3 runs (16 to 48 atoms): 25 to 271 s each on 16 vCPUs (AMD EPYC).", "r²SCAN+rVV10 single point of a slab in our DFT code (48 atoms): 226 s on 60 vCPUs (AMD EPYC).", "r²SCAN+rVV10 single point of a slab in our DFT code, 2 runs (16 to 32 atoms): 47 to 195 s each on 16 vCPUs (AMD EPYC, Intel Xeon)."]}